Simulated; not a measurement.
{"property": "nucleation of a metal on a surface: a small cluster, flat against heaped", "metal": "Au", "atoms": 6, "substrate": "a free monolayer of MoS₂, with one top S in 16 missing", "series": ["Au clusters on a free monolayer of MoS₂, with one top S in 16 missing, by the number of atoms", "Clusters of 6 atoms on a free monolayer of MoS₂, with one top S in 16 missing, by the metal", "Clusters of 6 Au atoms, by the substrate"], "slab": "The sheet has the bulk crystal's lattice, and one atom is held so that it can't drift. Its cell has 47 atoms.", "method": "Plane-wave PAW DFT, with a dipole correction, a 2×2 k-mesh and 0.03 eV of Gaussian smearing, from which the energies are extrapolated to none. r²SCAN+rVV10 (cutoff 450 eV) chose the structures. PBEsol (420 eV) and rev-vdW-DF2 (420 eV) relaxed those again wherever they give a value, with no wider search. All are on r²SCAN+rVV10's lattice. HSE06+D3(BJ) (420 eV) gives single points on r²SCAN+rVV10's structures. In the DFT code each final energy had a search for lower electronic states with collinear spins, which doesn't try every magnetic order. There is no spin–orbit, zero-point or thermal term, and no vibrations were calculated. The free atom is in each method's lowest state, which needn't be the real atom's.", "search": "The learned potentials PET-MAD-S v1.6.0 and PET-OMat-S v1.0.0 (with D3) and a third one relaxed 490 random, grown and altered starts, and any that split or came within 4.3 Å of its periodic image was dropped. r²SCAN+rVV10 at 450 eV on a 1×1 k-mesh shifted off Γ began to relax 18 of their low structures, and went on with 7, of which 3 had the full settings. A potential also chose some of the relaxations' steps, but every structure here ends on DFT's own forces (at most 0.06 eV/Å, or 0.08 in the other relaxed methods).", "definitions": "A cluster is heaped if an atom sits on top of others, or stands over 1.2 Å above one and clearly further from the slab, so an upright one counts. Any other is called flat, and can be tilted, puckered or even three-dimensional. Either may be a saddle. One under which a bond of the slab has parted counts apart, as reacted. Reactions, alloying and defects weren't searched for. But for their difference, the energies are of the lower of flat and heaped, and a positive binding is a gain.", "known_errors": "This method missed our own marks against measurements. In r²SCAN+rVV10, dimers' binding on metals had a median error of 47% (0.09 eV; always guessing the measured median gives 34%), too strong in 6 of 14, with the right sign in 10 of 11 changes over 0.1 eV. Lone atoms' binding, nearly all on metals, had a median error of 26% (0.53 eV; always guessing the measured median gives 15%), too strong in 21 of 26, with the right sign in 48 of 62 changes over 0.1 eV. Whether the flat cluster of six is the lower gave the observed wetting in 50 of 59 pairs, and wrongly said 'wets' in 9 and 'does not wet' in 0, while guessing that metals alone are wetted gets 50. No nitride, silica or passivated face was among these. A search of twice the effort from another seed, on 25 random pairs of this sort, ended over 0.1 eV lower for 8 of 129 structures and as much higher for 1 (by at most 1.2 eV, or 11% of that one's binding against free atoms). It found 6 forms that the first hadn't, and missed 3. With a denser mesh (and a metal one layer thicker) or a wider sheet, the binding per atom of 12 clusters of four against free atoms moved by at most 0.09 eV (2%). Heaped less flat moved by at most 0.11 eV (10% of its mean size), but for one case whose new search missed the lowest heap, by 2.0 eV.", "doubts": ["The lone adatom sits in the cell's one vacancy, so a binding against lone adatoms or smaller clusters sets one cluster on one vacancy against parts that each have their own. It's far weaker than the binding of an atom that arrives over the perfect sheet, and a negative value doesn't mean that the atoms repel.", "Some of these results are doubtful; see the notes after them."], "note": "Its flat form's atoms differ in height by 1.1 Å, so that form isn't a level layer.", "energies_eV": {"heaped less flat, for the whole cluster (positive if flat is lower)": {"r²SCAN+rVV10": -1.32, "PBEsol": -1.5, "rev-vdW-DF2": -1.2, "HSE06+D3(BJ)": -1.5}, "binding per atom, against lone adatoms": {"r²SCAN+rVV10": -0.53, "PBEsol": -0.48, "rev-vdW-DF2": -0.43, "HSE06+D3(BJ)": -0.81}, "binding of the last atom, against a lone adatom": {"r²SCAN+rVV10": -0.93, "PBEsol": -0.75, "rev-vdW-DF2": -0.75}, "energy per atom over the bulk metal": {"r²SCAN+rVV10": 1.1, "PBEsol": 0.99, "rev-vdW-DF2": 0.92}, "binding per atom, against free atoms": {"r²SCAN+rVV10": 2.72, "PBEsol": 2.75, "rev-vdW-DF2": 2.45, "HSE06+D3(BJ)": 2.59}, "binding against two clusters, of 4 and 2 atoms": {"r²SCAN+rVV10": -0.16, "PBEsol": -0.18, "rev-vdW-DF2": -0.4, "HSE06+D3(BJ)": -0.26}, "binding against two clusters, of 3 and 3 atoms": {"r²SCAN+rVV10": -0.42, "PBEsol": -0.18, "rev-vdW-DF2": -0.34}}, "agreement_on_the_sign": {"heaped less flat, for the whole cluster (positive if flat is lower)": "all 4 methods agree", "binding per atom, against lone adatoms": "all 4 methods agree"}, "structures_in_r²SCAN+rVV10": {"surface_cell_ang": [[12.69, 0.0], [-6.35, 10.99]], "flat": {"shape": "three-dimensional", "raised_atoms": 0, "distances_between_neighbours_ang": [2.64, 2.64, 2.65, 2.65, 2.65, 2.66, 2.71, 2.72, 2.72], "each_atom's_nearest_in_the_slab_ang": ["S 3.30", "S 2.41", "S 3.36", "S 2.94", "S 2.45", "S 2.43"], "heights_over_the_clean_slab's_highest_atom_but_H_ang": [3.26, 2.22, 3.3, 2.86, 2.23, 2.23], "largest_move_of_a_slab_atom_but_H_ang": 0.02, "bader_charge_e": 0.08, "atoms'_Hirshfeld_moments_muB": [0.0, 0.0, 0.0, 0.0, 0.0, 0.0], "moment_of_the_cell_muB": 0.0, "highest_filled_and_lowest_empty_level_on_the_mesh_from_the_vacuum_eV": [-5.8, -5.2], "binding_within_the_cluster_lifted_off_and_frozen_eV": 12.23, "binding_of_that_frozen_cluster_to_the_slab_eV": 2.79, "distance_to_its_periodic_image_ang": 7.6, "atoms_from_its_middle_ang": ["Au -0.03 1.56 0.57", "Au 2.41 1.37 -0.46", "Au 1.32 -0.80 0.62", "Au -1.35 -0.78 0.18", "Au -2.46 1.54 -0.45", "Au 0.12 -2.89 -0.45"], "nearest_slab_atoms_ang": ["S 3.16 1.76 -2.72", "S -0.09 -3.76 -2.72", "S -3.35 1.77 -2.72", "S -1.70 -0.97 -2.73", "S -0.09 1.76 -2.71", "S 1.51 -0.97 -2.74"]}, "heaped": {"shape": "three-dimensional", "raised_atoms": 2, "distances_between_neighbours_ang": [2.58, 2.61, 2.63, 2.64, 2.68, 2.72, 2.78, 2.81, 2.89], "each_atom's_nearest_in_the_slab_ang": ["Mo 2.77, Mo 2.78, Mo 2.79, S 3.13, S 3.18", "S 4.25", "S 2.46", "S 2.29", "S 4.34", "S 2.39"], "heights_over_the_clean_slab's_highest_atom_but_H_ang": [0.48, 3.32, 2.12, 1.98, 4.11, 2.22], "largest_move_of_a_slab_atom_but_H_ang": 0.14, "bader_charge_e": -0.25, "atoms'_Hirshfeld_moments_muB": [0.0, 0.0, 0.0, 0.0, 0.0, 0.0], "moment_of_the_cell_muB": 0.0, "highest_filled_and_lowest_empty_level_on_the_mesh_from_the_vacuum_eV": [-4.84, -4.6], "binding_within_the_cluster_lifted_off_and_frozen_eV": 10.98, "binding_of_that_frozen_cluster_to_the_slab_eV": 5.36, "distance_to_its_periodic_image_ang": 7.0, "atoms_from_its_middle_ang": ["Au 1.11 -0.88 -1.89", "Au 1.03 -0.31 0.94", "Au 3.24 -0.92 -0.25", "Au -1.24 -0.53 -0.39", "Au -1.22 0.99 1.74", "Au -2.93 1.66 -0.15"], "nearest_slab_atoms_ang": ["S -2.03 -0.96 -2.49", "S -3.58 1.82 -2.44", "S 4.40 -0.96 -2.41", "Mo -0.45 -0.02 -4.01", "Mo 1.20 -2.74 -3.96", "Mo 2.78 -0.04 -3.96", "S -0.41 1.80 -2.45", "S 2.76 1.79 -2.42", "S -0.40 -3.64 -2.43", "S 2.78 -3.65 -2.41"]}}, "states_in_HSE06+D3(BJ)": {"flat": {"moment_of_the_cell_muB": 0.0, "highest_filled_and_lowest_empty_level_on_the_mesh_from_the_vacuum_eV": [-5.88, -5.05]}, "heaped": {"moment_of_the_cell_muB": 0.0, "highest_filled_and_lowest_empty_level_on_the_mesh_from_the_vacuum_eV": [-4.76, -4.3]}, "clean slab": {"band_edges_from_the_vacuum_on_a_3x3_mesh_through_Gamma_eV": [-6.25, -4.62]}, "D3's_part_of_heaped_less_flat_which_can_jump_with_coordination_eV": -0.22}, "lone_adatom": {"binding_against_the_free_atom_eV": {"r²SCAN+rVV10": 3.25, "PBEsol": 3.22, "rev-vdW-DF2": 2.89, "HSE06+D3(BJ)": 3.4}, "in_r²SCAN+rVV10": {"each_atom's_nearest_in_the_slab_ang": ["Mo 2.70, Mo 2.74, Mo 2.74"], "heights_over_the_clean_slab's_highest_atom_but_H_ang": [0.39], "largest_move_of_a_slab_atom_but_H_ang": 0.15, "bader_charge_e": -0.21, "atoms'_Hirshfeld_moments_muB": [0.1], "moment_of_the_cell_muB": 1.0, "highest_filled_and_lowest_empty_level_on_the_mesh_from_the_vacuum_eV": [-4.86, -4.58]}}, "free_atom's_unpaired_electrons": {"r²SCAN+rVV10": 1.0, "PBEsol": 1.0, "rev-vdW-DF2": 1.0, "HSE06+D3(BJ)": 1.0}, "bulk_metal_cohesive_energy_eV": {"r²SCAN+rVV10": 3.82, "PBEsol": 3.73, "rev-vdW-DF2": 3.37}, "clean_slab_in_r²SCAN+rVV10": {"band_edges_from_the_vacuum_on_a_3x3_mesh_through_Gamma_eV": [-6.02, -4.85]}, "other_runs": "Those of the lone adatom, the clean slab and the other references are in this pair's record of two atoms, and each smaller cluster's in its own.", "notes_on_the_results": {"doubts": ["Only the heaped cluster has an atom in the vacancy, so heaped less flat is largely the vacancy's binding, and not a preference of shape."]}, "run_times": ["relaxations with a learned potential, and not DFT, 5 runs (53 atoms): 1 to 23 s each on one shared H100.", "search for a cluster's structures on the learned potential PET-MAD-S v1.6.0 (53 atoms): 240 s on 8 vCPUs (AMD EPYC).", "search for a cluster's structures on the learned potential PET-OMat-S v1.0.0 (53 atoms): 303 s on 8 vCPUs (Intel Xeon).", "r²SCAN+rVV10 points of a first look at a cluster, in the DFT code, 9 runs (53 atoms): 60 to 213 s each on 8 vCPUs (AMD EPYC, Intel Xeon).", "r²SCAN+rVV10 points of a first look at a cluster (first steps chosen on PET-MAD-S v1.6.0, corrected to them), in the DFT code, 5 runs (53 atoms): 78 to 518 s each on 8 vCPUs (AMD EPYC, Intel Xeon).", "r²SCAN+rVV10 points of a first look at a cluster (first steps chosen on PET-OMat-S v1.0.0, corrected to them), in the DFT code, 4 runs (53 atoms): 95 to 187 s each on 8 vCPUs (AMD EPYC, Intel Xeon).", "r²SCAN+rVV10 points that relax a cluster, in the DFT code, 3 runs (53 atoms): 32 to 60 s each on 8 vCPUs (AMD EPYC, Intel Xeon).", "r²SCAN+rVV10 points that relax a cluster (first steps chosen on PET-OMat-S v1.0.0, corrected to them), in the DFT code (53 atoms): 761 s on 8 vCPUs (Intel Xeon).", "r²SCAN+rVV10 points that relax a cluster (first steps chosen on PET-MAD-S v1.6.0, corrected to them), in the DFT code, 2 runs (53 atoms): 88 to 161 s each on 8 vCPUs (Intel Xeon).", "r²SCAN+rVV10 points that relax a cluster, with the search for lower states, in the DFT code, 3 runs (53 atoms): 298 to 382 s each on 16 vCPUs (AMD EPYC, Intel Xeon).", "PBEsol points that relax a cluster, with the search for lower states, in the DFT code, 2 runs (53 atoms): 100 to 134 s each on 16 vCPUs (AMD EPYC).", "rev-vdW-DF2 points that relax a cluster, with the search for lower states, in the DFT code, 2 runs (53 atoms): 112 to 167 s each on 16 vCPUs (AMD EPYC).", "HSE06+D3(BJ) single point of a cluster on its slab, with the search for lower states, in the DFT code, 2 runs (53 atoms): 533 to 2,088 s each on 32 vCPUs (AMD EPYC, Intel Xeon).", "r²SCAN+rVV10 single points of a cluster lifted off its slab, with the search for lower states, in the DFT code, 2 runs (6 atoms): 47 to 81 s each on 8 vCPUs (AMD EPYC)."]}